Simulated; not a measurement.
{"series": "Adsorption of Mo(CO)6 on H-ended (100) faces", "what_changes": "the semiconductor", "about": "These values are gathered from the members' own records, and the series may have further members that aren't given here. A pair of members is compared in the methods that have both. The methods disagree on it if two put it in opposite orders, each by more than any stated margin, and it's otherwise too close to tell if one is within that margin. Signs are counted likewise. A percentage is null where the mean size is within the margin. Agreement between methods doesn't show that they're right.", "quantities": [{"quantity": "adsorption energy, in eV", "methods_and_checks": ["Plane-wave PAW DFT, with one adsorbate in a periodic slab's cell. A learned potential proposed the poses, r²SCAN+rVV10 relaxed the best, and the other functionals took its lowest structure, which they relaxed again on metals and left as it was elsewhere, so another form may be lower in them. Each value is for the lowest structure found in which the adsorbate stays whole, counted from the clean slab and the free adsorbate, and is negative for binding. A member that reacted in every start, or in effect in its lowest structure, is missing. Reactions weren't searched for and no barrier was calculated, so a member with no remark on a lower product may be only metastable too. Members can also differ in their cell, as each one's coverage shows, and unlike surfaces in their slab's thickness and in how fully they're ended."], "members": [{"member": "diamond(100)-(2×1), with one H on each dimer atom", "note": "1.0 per nm²; no bond to the surface; its class is unchecked against measurements", "r²SCAN+rVV10": -0.38, "rev-vdW-DF2": -0.29, "RPBE-D3": -0.37, "HSE06-D3": -0.42, "ωB97M-V": -0.44}, {"member": "Si(100)-(2×1), with one H on each dimer atom", "note": "0.8 per nm²; no bond to the surface; its class is unchecked against measurements", "r²SCAN+rVV10": -0.41, "rev-vdW-DF2": -0.37, "RPBE-D3": -0.39, "HSE06-D3": -0.55, "ωB97M-V": -0.51}, {"member": "Si₀.₅Ge₀.₅(100)-(2×1), with one H on each dimer atom", "note": "0.8 per nm²; no bond to the surface; its class is unchecked against measurements", "r²SCAN+rVV10": -0.43, "rev-vdW-DF2": -0.36, "RPBE-D3": -0.41, "HSE06-D3": -0.57, "ωB97M-V": -0.52}, {"member": "Ge(100)-(2×1), with one H on each dimer atom", "note": "0.8 per nm²; no bond to the surface; its class is unchecked against measurements", "r²SCAN+rVV10": -0.45, "rev-vdW-DF2": -0.36, "RPBE-D3": -0.43, "HSE06-D3": -0.59, "ωB97M-V": -0.53}], "agreement": {"margin": 0.05, "all methods": {"on_each_member's_sign": {"agree": 4, "disagree": 0}, "on_each_pair's_order": {"agree": 1, "disagree": 0, "too_close_to_tell": 5}}, "rev-vdW-DF2 against r²SCAN+rVV10": {"on_each_member's_sign": {"agree": 4, "disagree": 0}, "on_each_pair's_order": {"agree": 1, "disagree": 0, "too_close_to_tell": 5}, "mean_difference": 0.0725, "mean_absolute_difference_as_percent_of_the_mean_size": 17.4, "mean_absolute_difference_in_changes_between_members_as_percent_of_their_mean_size": null}, "RPBE-D3 against r²SCAN+rVV10": {"on_each_member's_sign": {"agree": 4, "disagree": 0}, "on_each_pair's_order": {"agree": 1, "disagree": 0, "too_close_to_tell": 5}, "mean_difference": 0.0175, "mean_absolute_difference_as_percent_of_the_mean_size": 4.2, "mean_absolute_difference_in_changes_between_members_as_percent_of_their_mean_size": null}, "HSE06-D3 against r²SCAN+rVV10": {"on_each_member's_sign": {"agree": 4, "disagree": 0}, "on_each_pair's_order": {"agree": 1, "disagree": 0, "too_close_to_tell": 5}, "mean_difference": -0.115, "mean_absolute_difference_as_percent_of_the_mean_size": 27.5, "mean_absolute_difference_in_changes_between_members_as_percent_of_their_mean_size": null}, "ωB97M-V against r²SCAN+rVV10": {"on_each_member's_sign": {"agree": 4, "disagree": 0}, "on_each_pair's_order": {"agree": 1, "disagree": 0, "too_close_to_tell": 5}, "mean_difference": -0.0825, "mean_absolute_difference_as_percent_of_the_mean_size": 19.8, "mean_absolute_difference_in_changes_between_members_as_percent_of_their_mean_size": null}}}]}